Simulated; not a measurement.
{"step": "Al(C2H5)3* → Al(C2H5)2* + C2H5*", "face": "RhAl(110)", "method": "r²SCAN+rVV10 single points in two plane-wave PAW programs, our DFT code and VASP 6.6.1 (at 600 eV, mostly on its GW or hard potentials, with real-space projectors and from a rough start in RPBE), on a saddle and the minima on its two sides, as rev-vdW-DF2 made them from a learned potential's path. They share the slab of 64 atoms, the k-mesh and the smearing. Both values are without spin, so that they can be compared. rev-vdW-DF2 found no moment at the saddle, though r²SCAN may have a lower, magnetic state. The minima needn't be the lowest states of the reactants and products, and a star marks what is adsorbed. This tests the programs, and says nothing of the functional's own error.", "bonded": {"before": "Al to 1 Al and 2 Rh; C to 1 Rh", "top": "Al to 2 Al and 2 Rh; C to 1 Al; C to 1 Rh", "after": "Al to 2 Al and 2 Rh; C to 1 Al and 1 Rh; C to 1 Rh"}, "top_above_the_minimum_before_it_eV": {"our DFT code": 0.091, "VASP": 0.083, "difference": "0.008 eV, of values near zero"}, "top_above_the_minimum_after_it_eV": {"our DFT code": 0.129, "VASP": 0.128, "difference": "0.001 eV, 0.8% of their mean size"}, "run_times": ["r²SCAN+rVV10 single point on a slab in our DFT code, with a search for lower electronic states, 3 runs (86 atoms): 90 to 138 s each on 16 vCPUs (AMD EPYC, Intel Xeon)."]}